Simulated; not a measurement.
{"title": "Ar dissolved in fcc Co, between its sites and at its vacancies", "series": ["Ar in elemental metals, at vacancies", "Ar in elemental metals, between the sites", "Light impurities in fcc Co, at vacancies", "Light impurities in fcc Co, between the sites"], "method": "Plane-wave PAW DFT in VASP 6.6.1, in a neutral periodic cell of the ideal crystal, of fixed size, with no spin–orbit coupling. The crystal is treated as wholly ferromagnetic, even above its Curie point, and RPBE leads since r²SCAN overstates such metals' magnetism. No other magnetic order was tried. The learned potentials PET-OMat-S 1.0 and PET-MAD-S 1.6 proposed structures and shaped the optimiser's steps, and give none of the values. RPBE relaxed them with quicker settings: a coarse 2×2×2 k-mesh, a smearing of 0.2 eV, a cutoff of 400 eV, and softer PAW datasets, some with fewer semicore shells. Those also gave the guest's force constants, by central differences with the host held still. Its final energies are single points at 500 eV, with the recommended or harder datasets, on a 6×6×6 mesh in the coarse mesh's density (Harris's energy), extrapolated from a smearing of 0.1 eV to none. For those each structure was given any symmetry that it had within 0.1 Å, and stretched to those datasets' lattice, which was relaxed at 800 eV. r²SCAN and PBEsol gave single points at those structures on the coarse mesh, stretched to each one's own lattice, and take RPBE's correction for the mesh and its force constants. Each relaxed its own gases and elements.", "search": "Each potential relaxed the guest from starts all over the crystal and within 2.8 Å of each vacancy, and shook the lowest forms. RPBE screened the unlike low ones by single points, and relaxed the likeliest. A lower form can be missed, and the guest meets no other defect or guest. Twenty random cases were searched again, harder and from another seed but with the same potentials. They gave no lower interstitial, and one trap that was 0.04 eV lower. ", "definitions": "A solution energy is that of putting one guest atom in the crystal, in the lowest form found, and is positive where that costs energy. It's static unless it has the zero-point energies, of the guest and the gas alone. At a vacancy the guest may take the empty site or lie beside it, and the removed atom joins the host. A binding energy is that gained when an interstitial guest meets a vacancy that is already there. A solubility is the guests per host atom in equilibrium with 1 bar of each named gas, for an ideal gas and guests that don't meet. Above about −2 it only says how far the guest's activity must fall for the solution to be dilute, and any compound that the guest forms with the host would cap it. Values at a temperature count the guest's own harmonic vibrations and its equivalent places, but not the host's vibrations, expansion, melting or changes of phase, which can be worth a decade or two. A relaxation volume is the defect's swelling of the crystal at a fixed shape: the rise in the cell's pressure times its volume, over the bulk modulus for an even scaling of the perfect crystal. A free crystal's can differ much where the crystal is anisotropic or its atoms shift under pressure, and a small one even in sign. The strain energy is roughly what the even swelling would release, and hasn't been taken off.", "known_errors": "We found no sound measurement for this sort of guest and host, so these values are unchecked. In tests, a still finer mesh moved solution and binding energies by up to 0.07 eV (6%) in eight cases, harder datasets at 600 eV by up to 0.04 eV (1%) in six, and a self-consistent density moved five solution energies by up to 0.03 eV (1%). Seventeen metals' vacancies were within 3% of a second program's. The fine mesh's own correction can be 0.6 eV (20 to 60%), so the other methods, which borrow it, aren't wholly independent. The cell's size wasn't tested. Relaxation volumes come from the coarse mesh, and were up to 12% off for five interstitials, and probably about 20% for copper's vacancy, though one doubtful test gave 50%.", "doubts": ["Some of these results are doubtful; see the notes after them."], "host": {"name": "fcc Co", "structure": "face-centred cubic", "space_group": "Fm-3m (225)", "RPBE lattice constants, Å": [3.554, 3.554, 3.554], "RPBE bulk modulus, under a uniform stretch with no relaxation, GPa": 189, "supercell": "108 sites, about 10 Å or more from their images", "moment, μB per atom": {"RPBE": 1.71, "r²SCAN": 1.88, "PBEsol": 1.6}}, "forms": {"as an interstitial": {"solution energy, eV": {"from Ar gas": {"static": {"RPBE": 10.76, "r²SCAN": 11.42, "PBEsol": 10.69}, "with zero-point energies": {"RPBE": 10.82, "r²SCAN": 11.48, "PBEsol": 10.75}}}, "agreement": "RPBE, r²SCAN and PBEsol put the static solution energy from Ar gas from 10.69 to 11.42 eV, a spread of 7% of RPBE's value.", "log₁₀ of the solubility in this form": {"under Ar": {"100 °C": {"RPBE": -152.0, "r²SCAN": -161.6, "PBEsol": -151.7}, "400 °C": {"RPBE": -86.6, "r²SCAN": -92.7, "PBEsol": -87.2}, "800 °C": {"RPBE": -56.2, "r²SCAN": -60.7, "PBEsol": -57.0}}}, "RPBE's lowest form": {"form": "The guest lies 1.54 Å from the nearest site, which is one of Co.", "guest's nearest atoms' distances, Å": {"Co": [2.1, 2.1, 2.1, 2.1]}, "guest's Bader charge, e": -0.25, "guest's Bader volume, Å³": 12.2, "guest's moment, μB": 0.06, "change in the cell's moment, μB": -1.2, "quanta of the guest's vibrations, meV": [42, 42, 42], "relaxation volume, Å³": 26.2, "strain energy of the fixed cell, eV": 0.33, "atoms around the guest (x y z from it, Å)": "Co 1.21 1.21 1.21; Co -1.21 -1.21 1.21; Co 1.21 -1.21 -1.21; Co -1.21 1.21 -1.21; Co 0.91 0.91 -2.71; Co -0.91 -0.91 -2.71; Co 0.91 -0.91 2.71; Co -0.91 0.91 2.71; Co -2.71 0.91 0.91; Co 2.71 -0.91 0.91; Co 0.91 -2.71 0.91; Co -0.91 2.71 0.91; Co -2.71 -0.91 -0.91; Co 2.71 0.91 -0.91; Co 0.91 2.71 -0.91; Co -0.91 -2.71 -0.91"}, "other low forms": [{"static energy over that form, eV": {"RPBE": 0.1, "r²SCAN": 0.66, "PBEsol": 0.45}, "in RPBE": {"form": "The guest is on a site of Co, 0.08 Å from its centre. Site with no atom of its own within 0.7 Å: Co (2.6 Å from the guest). An atom of Co (2.8 Å from the guest) lies off the sites, or shares one. An atom of Co (2.8 Å from the guest) lies off the sites, or shares one.", "guest's nearest atoms' distances, Å": {"Co": [2.58, 2.65, 2.65, 2.65, 2.65, 2.68, 2.68, 2.77, 2.77, 2.77, 2.77, 2.84, 2.85]}, "guest's Bader charge, e": -0.18, "guest's Bader volume, Å³": 14.2, "guest's moment, μB": 0.04, "change in the cell's moment, μB": -1.5, "quanta of the guest's vibrations, meV": [18, 18, 19], "relaxation volume, Å³": 31.3, "strain energy of the fixed cell, eV": 0.48, "atoms around the guest (x y z from it, Å)": "Co 0.00 -1.82 -1.82; Co 1.90 0.06 -1.84; Co -1.90 0.06 -1.84; Co 1.90 -1.84 0.06; Co -1.90 -1.84 0.06; Co 0.00 1.95 -1.84; Co 0.00 -1.84 1.95; Co 1.98 -0.17 1.93; Co -1.98 -0.17 1.93; Co 1.98 1.93 -0.17; Co -1.98 1.93 -0.17; Co 1.05 1.87 1.87; Co -1.05 1.87 1.87; Co 0.00 0.06 -3.47; Co 0.00 -3.47 0.06"}}]}, "at a vacancy": {"lone vacancy's formation energy, eV": {"RPBE": 1.7, "r²SCAN": 1.73, "PBEsol": 2.01}, "solution energy, with the making of the vacancy, eV": {"from Ar gas": {"static": {"RPBE": 7.77, "r²SCAN": 8.14, "PBEsol": 7.47}, "with zero-point energies": {"RPBE": 7.79, "r²SCAN": 8.16, "PBEsol": 7.49}}}, "binding energy, eV": {"static": {"RPBE": 4.69, "r²SCAN": 5.01, "PBEsol": 5.23}, "with zero-point energies": {"RPBE": 4.73, "r²SCAN": 5.05, "PBEsol": 5.27}}, "agreement": "RPBE, r²SCAN and PBEsol put the static binding energy from 4.69 to 5.23 eV, a spread of 12% of RPBE's value.", "log₁₀ of the vacancies per host atom that would trap half of the guests": {"100 °C": {"RPBE": -63.8, "r²SCAN": -68.8, "PBEsol": -71.7}, "400 °C": {"RPBE": -35.0, "r²SCAN": -38.6, "PBEsol": -40.1}, "800 °C": {"RPBE": -21.6, "r²SCAN": -24.5, "PBEsol": -25.3}}, "log₁₀ of the solubility in this form, with vacancies in equilibrium": {"under Ar": {"100 °C": {"RPBE": -111.2, "r²SCAN": -116.2, "PBEsol": -107.2}, "400 °C": {"RPBE": -64.3, "r²SCAN": -67.1, "PBEsol": -62.1}, "800 °C": {"RPBE": -42.5, "r²SCAN": -44.3, "PBEsol": -41.2}}}, "in RPBE": {"form": "The guest is on a site of Co, 0.0 Å from its centre.", "guest's nearest atoms' distances, Å": {"Co": [2.67, 2.67, 2.67, 2.67, 2.67, 2.67, 2.67, 2.67, 2.67, 2.67, 2.67, 2.67]}, "guest's Bader charge, e": -0.21, "guest's Bader volume, Å³": 14.1, "guest's moment, μB": 0.05, "change in the cell's moment, μB": -2.3, "quanta of the guest's vibrations, meV": [16, 16, 16], "relaxation volume, Å³": 11.9, "strain energy of the fixed cell, eV": 0.07, "atoms around the guest (x y z from it, Å)": "Co -1.88 -1.88 0.00; Co -1.88 1.88 0.00; Co 1.88 -1.88 0.00; Co 1.88 1.88 0.00; Co 0.00 -1.88 -1.88; Co 0.00 1.88 -1.88; Co -1.88 0.00 -1.88; Co 1.88 0.00 -1.88; Co 0.00 -1.88 1.88; Co 0.00 1.88 1.88; Co -1.88 0.00 1.88; Co 1.88 0.00 1.88"}}}, "notes_on_the_results": {"doubts": ["The fixed cell holds 0.33 eV of strain with the lowest interstitial, and in a larger one its energy would probably be lower by half of that or more."]}, "run_times": ["a perfect crystal, relaxed in r²SCAN in VASP, 2 runs (1 to 2 atoms): 142 to 189 s each on 32 vCPUs (AMD EPYC, Intel Xeon).", "a perfect crystal, relaxed in PBEsol in VASP, 2 runs (1 to 2 atoms): 55 to 140 s each on 32 vCPUs (AMD EPYC).", "a perfect crystal, relaxed in RPBE in VASP, 3 runs (1 to 2 atoms): 42 to 172 s each on 32 vCPUs (AMD EPYC).", "a reference gas, relaxed in r²SCAN in VASP, with its vibrations (1 atoms): 55 s on 16 vCPUs (AMD EPYC).", "a reference gas, relaxed in PBEsol in VASP, with its vibrations (1 atoms): 25 s on 16 vCPUs (Intel Xeon).", "a reference gas, relaxed in RPBE in VASP, with its vibrations (1 atoms): 31 s on 16 vCPUs (AMD EPYC).", "single points in RPBE in VASP, with Bader charges by critic2, and RPBE's levels on the fine mesh, 6 runs (107 to 109 atoms): 2,041 to 6,136 s each on 32 vCPUs (AMD EPYC, Intel Xeon).", "a r²SCAN single point in VASP, on the coarse mesh, 6 runs (107 to 109 atoms): 3,729 to 6,093 s each on 16 vCPUs (AMD EPYC, Intel Xeon).", "a PBEsol single point in VASP, on the coarse mesh, 6 runs (107 to 109 atoms): 1,542 to 3,745 s each on 16 vCPUs (AMD EPYC, Intel Xeon).", "a search for forms and paths with the learned potential PET-OMat-S 1.0, which only proposes structures (109 atoms): 732 s on 8 vCPUs (AMD EPYC).", "a search for forms and paths with the learned potential PET-MAD-S 1.6, which only proposes structures (109 atoms): 771 s on 8 vCPUs (AMD EPYC).", "the choice of the next runs, with any further paths from the learned potential PET-OMat-S 1.0, 12 runs: 2 to 26 s each on 4 vCPUs (AMD EPYC, Intel Xeon).", "a RPBE single point in VASP, to screen a proposed structure, 25 runs (109 atoms): 1,095 to 3,098 s each on 16 vCPUs (AMD EPYC, Intel Xeon).", "a RPBE relaxation in VASP, with the guest's force constants, 4 runs (108 to 109 atoms): 2,254 to 3,748 s each on 32 vCPUs (AMD EPYC).", "a RPBE search for a saddle in VASP, with the guest's force constants and a descent to its ends, 5 runs (109 atoms): 2,511 to 14,260 s each on 32 vCPUs (AMD EPYC).", "a RPBE search for a saddle in VASP, from an elastic band, with the guest's force constants and a descent to its ends, 2 runs (109 atoms): 15,496 to 18,100 s each on 32 vCPUs (AMD EPYC).", "a search for single sites' forms with the learned potential PET-MAD-S 1.6, which only proposes structures (107 atoms): 238 s on 4 vCPUs (AMD EPYC).", "a search for single sites' forms with the learned potential PET-OMat-S 1.0, which only proposes structures (107 atoms): 130 s on 4 vCPUs (AMD EPYC).", "a RPBE relaxation in VASP (107 atoms): 1,380 s on 32 vCPUs (AMD EPYC).", "a search for the guest's forms at a vacancy with the learned potential PET-OMat-S 1.0, which only proposes structures (108 atoms): 117 s on 8 vCPUs (Intel Xeon).", "a search for the guest's forms at a vacancy with the learned potential PET-MAD-S 1.6, which only proposes structures (108 atoms): 355 s on 8 vCPUs (AMD EPYC)."]}